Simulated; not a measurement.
{"formula": "LaAu2Al4Ge", "space_group": "P4/nmm", "property": "plasma frequency and Fermi velocity", "method": {"name": "r²SCAN", "program": "The DFT code and BoltzTraP2 26.3.1", "known_error": "In our tests on 28 metals, its plasma frequencies missed the measured ones by 13% in the median and were mostly too high, most of all in the magnets Fe and FeSn, at 1.7 and 2.6 times the measured."}, "notes": ["BoltzTraP2 interpolated the bands from 1088 irreducible k-points. The sums over the Fermi surface are at 300 K, without spin–orbit coupling. The plasma frequency is Drude's, unscreened. All electrons are taken to have one mean free path λ, which isn't calculated. Correlations that make electrons heavier are left out."], "values": {"plasma_frequency_eV": 4.1, "rms_fermi_velocity_1e5_m_per_s": 7.94, "resistivity_times_mean_free_path_1e-16_ohm_m2": 25.3, "lowest_plasma_frequency_eV": 3.01, "highest_plasma_frequency_eV": 4.54, "resistivity_times_mean_free_path_along_best_axis_1e-16_ohm_m2": 21.4, "resistivity_times_mean_free_path_along_worst_axis_1e-16_ohm_m2": 39.3}, "structure": {"origin_choice": 2, "cell": {"a": 6.13, "c": 8.302}, "sites": [["La", "2a", 0.75, 0.25, 0], ["Au", "2b", 0.75, 0.25, 0.5], ["Au", "2c", 0.25, 0.25, 0.1577], ["Al", "8j", 0.0032, 0.0032, 0.3264], ["Ge", "2c", 0.25, 0.25, 0.8501]], "relaxed_in": "r²SCAN", "starting_structure": "a guess, made by putting other elements into another crystal's structure, and relaxing or resizing it with learned potentials"}, "ground_state": {"method": "r²SCAN", "program": "dft", "energy_above_hull_meV_per_atom": 0, "magnetic_order": "none"}, "notes_on_the_results": {"notes": ["The plasma frequency is 4.54 eV in the ab plane and 3.01 along c, with a root mean square of 4.10. On their own k-mesh, these sums have 0.20 states per eV and atom at the Fermi level.", "The resistivity times λ is 21.4 × 10⁻¹⁶ Ω m² in the ab plane and 39.3 along c, with a harmonic mean of 25.3."]}, "run_times": {"this_property": ["r²SCAN single point with band energies, 9 runs (16 atoms, 150 k-points): from 9 s (bands at 39 k-points) to 59 s (bands at 1,088 k-points) on 16 vCPUs (AMD EPYC), summing to 3.6 min.", "BoltzTraP2, band interpolation and Boltzmann transport, 5 runs (16 atoms, 5 bands): from 7 s (432 irreducible k-points) to 12 s (1,088 irreducible k-points) on 4 vCPUs (AMD EPYC), summing to 44 s.", "Together these used 61 vCPU-minutes."]}}